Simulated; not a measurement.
{"material": "R-3m Bi₂Te₃(0001) on Fm-3m LaN(100)", "family": "junctions of semiconductors and insulators", "design": {"substrate": "LaN", "film": "Bi2Te3", "fit": 1}, "method": "One abrupt interface between two stoichiometric slabs in vacuum, at 0 K, with the film strained to the substrate. Indices are on the axes of each space group's standard setting. Each crystal was relaxed beforehand in r²SCAN+rVV10 in VASP. The learned potential PET-MAD ranked its faces and endings, and with D3 chose the arrangement, and but for magnetic metals and some other magnets set the film's thinning and inner displacements and each slab's far face, which DFT holds as they are. r²SCAN+rVV10 in our DFT code (PAW, 480 eV, dipole correction) relaxed up to 6 Å on each side of the interface, and the same atoms of each slab alone, for up to three pairs of endings. The values are those of the pair with the highest work of separation less the cost of its two cuts, which is the potential's less what the bare slabs gain in DFT. Band edges are those of the unstrained bulk crystals in HSE06, plus any spin–orbit shift, lined up by the atoms' potentials in each slab's middle, and followed to the interface along any field there. The spin–orbit shifts of LaN and Bi₂Te₃ are HSE06's own, on that build. They're how far the whole zone's edges move, against the mean potential, when the coupling is turned on.", "check_against_measurements": {"summary": "The valence offsets were compared with published measurements on 103 pairs, whatever face was measured, and the conduction offsets on 40, many of them derived from measured gaps. They were 0.91 and 0.93 eV off (root mean square). Half of the valence offsets were within 0.38 eV, but 19 missed by over 1 eV, and the worst by 3.9 eV. Sorted afterwards, those with a face that is said to be made neutral by a partly filled plane, or with a warning of a field, did no better than predicting no change, and those with a gap of over 6 eV were about 1.2 eV off. The work and the dipole are unchecked. About a fifth of the library was added after this comparison: most of its magnets, ordered alloys and semimetals, every crystal of over 24 atoms, and those with Pr, Nd or a noble gas.", "properties": {"valence offset": {"bar": "missed, with a mean error in a change of 0.92 eV, against a bar of 0.35 and 1.76 for predicting no change", "least_change_taken_as_resolved": "0.95 eV"}, "conduction offset": {"bar": "missed, with a mean error in a change of 0.70 eV, against a bar of 0.35 and 1.42 for predicting no change", "least_change_taken_as_resolved": "0.95 eV"}}}, "known_limit": "Our DFT code often warns that a k-mesh, which is shifted off Γ, lacks the crystal's symmetry. For 107 bulk crystals with that warning, the HSE06 gaps were within 0.1 eV of VASP's. Its effect on the slabs is untested.", "warnings": ["Nothing tests how far the two crystals would react in time, or whether this interface could be grown. Other faces, endings or oxygen contents can give very different values."], "caution": "Some of these results are doubtful; see the notes after them.", "substrate": {"formula": "LaN", "space_group": "Fm-3m", "lattice_lengths_A": [5.29, 5.29, 5.29], "face": "(100)", "cells_in_the_ending": 1, "outer_planes_before_relaxing": "LaN, LaN at 2.6 Å", "on_the_relaxed_bare_face": "each element's outermost atom lies at a depth of 0.0 Å for La and 0.2 Å for N", "hse06_gap_eV": 0.61, "r2scan_rvv10_gap_without_spin_orbit_coupling_eV": 0.13, "spin_orbit_coupling_included": true, "bare_ionisation_energy_eV": 3.38, "bare_electron_affinity_eV": 2.77}, "film": {"formula": "Bi2Te3", "space_group": "R-3m", "lattice_lengths_A": [4.393, 4.393, 31.582], "face": "(0001)", "cells_in_the_ending": 1, "outer_planes_before_relaxing": "Te, Bi at 1.7 Å", "on_the_relaxed_bare_face": "each element's outermost atom lies at a depth of 0.0 Å for Te and 1.7 Å for Bi", "note": "The lattice lengths are the unstrained crystal's, and the bare levels the strained film's.", "hse06_gap_eV": 0.08, "r2scan_rvv10_gap_without_spin_orbit_coupling_eV": 0.72, "spin_orbit_coupling_included": true, "bare_ionisation_energy_eV": 5.33, "bare_electron_affinity_eV": 5.24}, "fit": "5 cells of Bi₂Te₃(0001) on 6 of LaN(100), with [10-10] along [011], in 84.0 Å² and 183 atoms; the film is strained by +2.2% and −1.7% in the plane and −0.2% along its normal", "values": {"valence_offset_eV": null, "conduction_offset_eV": null, "work_of_separation_J_per_m2": 0.64, "shortest_distance_across_A": 2.15, "interface_dipole_eV": null, "alignment": null}, "standard_errors": {}, "definitions": {"valence_offset_eV": "The film's valence edge less the substrate's.", "conduction_offset_eV": "The film's conduction edge less the substrate's.", "work_of_separation_J_per_m2": "The energy to part the interface into two relaxed slabs, with the film still strained.", "shortest_distance_across_A": "The shortest distance between an atom of the substrate and one of the film.", "interface_dipole_eV": "How far joining raises the film's levels against the substrate's, from where a common vacuum level puts them."}, "search": ["the learned potential PET-MAD, with D3's dispersion, relaxed 32 placings, and has a work of separation of 0.76 J/m² for this one", "LaN ends, before relaxing and in one cell of its face, in LaN, LaN at 2.6 Å", "Bi₂Te₃ ends, before relaxing and in one cell of its face, in Te, Bi at 1.7 Å"], "other_endings": [], "bonding": "shortest distance across 2.15 Å (Te–N, the film's atom first); contacts within 1.17 times their covalent radii and 0.7 Å of both atoms' shortest: Te–N 1.2 per nm² at 2.15 Å, Te–La 9.5 per nm² at 3.52–3.74 Å", "structure": {"cell_A": [[-7.481, 0.0, 0.0], [-3.741, -11.222, 0.0], [0.0, 0.0, 67.2]], "symbols": "La N La N La N La N La N La N La N La N La N La N La N La N La N La N La N La N La N La N La N La N La N La N La N La N La N La N La N La N La N La N La N La N La N La N La N La N La N La N La N La N La N La N La N La N La N La N La N La N La N La N La N La N La N La N Te Bi Te Bi Te Te Bi Te Bi Te Te Bi Te Bi Te Te Bi Te Bi Te Te Bi Te Bi Te Te Bi Te Bi Te Te Bi Te Bi Te Te Bi Te Bi Te Te Bi Te Bi Te Te Bi Te Bi Te Te Bi Te Bi Te Te Bi Te Bi Te Te Bi Te Bi Te Te Bi Te Bi Te Te Bi Te Bi Te", "substrate_atoms": 108, "positions_from_the_learned_potential_A": [[-7.48, -7.48, 7.42], [-5.62, -5.62, 7.52], [-5.61, -5.61, 9.95], [-7.48, -7.48, 9.87], [-7.48, -7.48, 12.54], [-5.61, -5.61, 12.54], [-5.61, -5.61, 15.19], [-7.48, -7.48, 15.19], [-7.48, -7.48, 17.83], [-5.61, -5.61, 17.83], [-5.61, -5.61, 20.48], [-7.48, -7.48, 20.48], [-7.48, -7.48, 23.12], [-5.61, -5.61, 23.12], [-5.58, -5.61, 25.72], [-7.47, -7.46, 25.75], [-7.38, -7.43, 28.33], [-5.79, -5.49, 28.1], [-7.48, -3.74, 7.42], [-5.62, -1.88, 7.52], [-5.61, -1.87, 9.95], [-7.48, -3.74, 9.87], [-7.48, -3.74, 12.54], [-5.61, -1.87, 12.54], [-5.61, -1.87, 15.19], [-7.48, -3.74, 15.19], [-7.48, -3.74, 17.83], [-5.61, -1.87, 17.83], [-5.61, -1.87, 20.48], [-7.48, -3.74, 20.48], [-7.48, -3.74, 23.12], [-5.61, -1.87, 23.12], [-5.59, -1.87, 25.71], [-7.49, -3.73, 25.73], [-7.43, -3.72, 28.29], [-5.76, -1.87, 28.06], [-3.74, -7.48, 7.42], [-1.88, -5.62, 7.52], [-9.35, -5.61, 9.95], [-3.74, -7.48, 9.87], [-3.74, -7.48, 12.54], [-1.87, -5.61, 12.54], [-9.35, -5.61, 15.19], [-3.74, -7.48, 15.19], [-3.74, -7.48, 17.83], [-1.87, -5.61, 17.83], [-9.35, -5.61, 20.48], [-3.74, -7.48, 20.48], [-3.74, -7.48, 23.12], [-9.35, -5.61, 23.12], [-9.33, -5.62, 25.72], [-3.73, -7.49, 25.74], [-3.64, -7.54, 28.33], [-2.05, -5.69, 28.11], [-3.74, -3.74, 7.42], [-1.88, -1.88, 7.52], [-1.87, -1.87, 9.95], [-3.74, -3.74, 9.87], [-3.74, -3.74, 12.54], [-1.87, -1.87, 12.54], [-1.87, -1.87, 15.19], [-3.74, -3.74, 15.19], [-3.74, -3.74, 17.83], [-1.87, -1.87, 17.83], [-1.87, -1.87, 20.48], [-3.74, -3.74, 20.48], [-3.74, -3.74, 23.12], [-1.87, -1.87, 23.12], [-1.87, -1.87, 25.72], [-3.74, -3.75, 25.75], [-3.69, -3.76, 28.34], [-2.06, -1.87, 28.1], [-7.48, -11.22, 7.42], [-5.62, -9.36, 7.52], [-5.61, -9.35, 9.95], [-7.48, -11.22, 9.87], [-7.48, -11.22, 12.54], [-5.61, -9.35, 12.54], [-5.61, -9.35, 15.19], [-3.74, 0.0, 15.19], [-3.74, 0.0, 17.83], [-5.61, -9.35, 17.83], [-5.61, -9.35, 20.48], [-3.74, 0.0, 20.48], [-3.74, 0.0, 23.12], [-5.61, -9.35, 23.12], [-5.59, -9.35, 25.72], [-7.48, -11.21, 25.75], [-7.43, -11.2, 28.34], [-5.78, -9.27, 28.11], [-11.22, -11.22, 7.42], [-9.36, -9.36, 7.52], [-9.35, -9.35, 9.95], [-3.74, -11.22, 9.87], [-11.22, -11.22, 12.54], [-9.35, -9.35, 12.54], [-9.35, -9.35, 15.19], [0.0, 0.0, 15.19], [0.0, 0.0, 17.83], [-9.35, -9.35, 17.83], [-9.35, -9.35, 20.48], [-11.22, -11.22, 20.48], [0.0, 0.0, 23.12], [-9.35, -9.35, 23.12], [-9.32, -9.36, 25.72], [-0.01, -0.01, 25.73], [-7.43, -0.03, 28.3], [-9.53, -9.47, 28.09], [-6.78, -4.09, 59.78], [-7.99, -6.34, 58.08], [-1.72, -4.09, 56.01], [-6.66, -4.09, 53.98], [-7.89, -6.34, 52.27], [-1.74, -4.1, 49.26], [-2.96, -6.34, 47.55], [-7.93, -6.34, 45.51], [-1.68, -4.09, 43.48], [-2.9, -6.34, 41.77], [-7.97, -6.34, 38.76], [-1.71, -4.1, 37.04], [-6.63, -4.09, 35.01], [-7.91, -6.4, 32.99], [-1.61, -4.09, 31.3], [-3.04, -6.34, 59.78], [-4.25, -8.58, 58.08], [-5.46, -6.34, 56.01], [-2.92, -6.34, 53.98], [-4.14, -8.58, 52.27], [-5.48, -6.34, 49.26], [-6.7, -8.58, 47.55], [-4.19, -8.58, 45.51], [-5.42, -6.34, 43.48], [-6.64, -8.58, 41.77], [-4.23, -8.59, 38.76], [-5.45, -6.34, 37.04], [-2.9, -6.3, 34.95], [-4.17, -8.53, 32.99], [-5.32, -6.37, 31.19], [-10.53, -10.83, 59.78], [-7.99, -1.85, 58.08], [-5.46, -10.83, 56.01], [-10.4, -10.82, 53.98], [-7.89, -1.85, 52.27], [-5.48, -10.83, 49.26], [-2.96, -1.85, 47.55], [-7.93, -1.85, 45.51], [-5.42, -10.82, 43.48], [-2.9, -1.85, 41.77], [-7.97, -1.86, 38.76], [-5.45, -10.83, 37.04], [-10.37, -10.83, 35.02], [-7.86, -1.85, 32.95], [-5.35, -10.83, 31.3], [-6.78, -8.58, 59.78], [-7.99, -10.82, 58.08], [-9.2, -8.58, 56.01], [-6.66, -8.58, 53.98], [-7.89, -10.83, 52.27], [-9.22, -8.59, 49.26], [-10.44, -10.83, 47.55], [-7.93, -10.83, 45.51], [-9.16, -8.58, 43.48], [-10.38, -10.83, 41.77], [-7.97, -10.83, 38.76], [-9.19, -8.58, 37.04], [-6.64, -8.62, 34.96], [-7.96, -10.91, 32.99], [-9.06, -8.56, 31.2], [-3.04, -1.85, 59.78], [-4.25, -4.09, 58.08], [-5.46, -1.85, 56.01], [-2.92, -1.85, 53.98], [-4.14, -4.09, 52.27], [-5.48, -1.86, 49.26], [-6.7, -4.1, 47.55], [-4.19, -4.1, 45.51], [-5.42, -1.85, 43.48], [-6.64, -4.09, 41.77], [-4.23, -4.1, 38.76], [-5.45, -1.85, 37.04], [-2.87, -1.85, 34.92], [-4.22, -4.02, 32.99], [-5.35, -1.85, 30.96]], "relaxed_positions_A": [[-7.48, -7.48, 7.42], [-5.62, -5.62, 7.52], [-5.61, -5.61, 9.95], [-7.48, -7.48, 9.87], [-7.48, -7.48, 12.54], [-5.61, -5.61, 12.54], [-5.61, -5.61, 15.19], [-7.48, -7.48, 15.19], [-7.48, -7.48, 17.83], [-5.61, -5.61, 17.83], [-5.61, -5.61, 20.48], [-7.48, -7.48, 20.48], [-7.48, -7.48, 23.12], [-5.61, -5.61, 23.12], [-5.57, -5.61, 25.8], [-7.46, -7.5, 25.85], [-7.36, -7.46, 28.42], [-5.83, -5.56, 28.17], [-7.48, -3.74, 7.42], [-5.62, -1.88, 7.52], [-5.61, -1.87, 9.95], [-7.48, -3.74, 9.87], [-7.48, -3.74, 12.54], [-5.61, -1.87, 12.54], [-5.61, -1.87, 15.19], [-7.48, -3.74, 15.19], [-7.48, -3.74, 17.83], [-5.61, -1.87, 17.83], [-5.61, -1.87, 20.48], [-7.48, -3.74, 20.48], [-7.48, -3.74, 23.12], [-5.61, -1.87, 23.12], [-5.59, -1.87, 25.82], [-7.47, -3.71, 25.89], [-7.5, -3.84, 28.39], [-5.7, -1.87, 28.33], [-3.74, -7.48, 7.42], [-1.88, -5.62, 7.52], [-9.35, -5.61, 9.95], [-3.74, -7.48, 9.87], [-3.74, -7.48, 12.54], [-1.87, -5.61, 12.54], [-9.35, -5.61, 15.19], [-3.74, -7.48, 15.19], [-3.74, -7.48, 17.83], [-1.87, -5.61, 17.83], [-9.35, -5.61, 20.48], [-3.74, -7.48, 20.48], [-3.74, -7.48, 23.12], [-9.35, -5.61, 23.12], [-9.32, -5.64, 25.77], [-3.72, -7.46, 25.85], [-3.62, -7.5, 28.42], [-1.95, -5.64, 28.16], [-3.74, -3.74, 7.42], [-1.88, -1.88, 7.52], [-1.87, -1.87, 9.95], [-3.74, -3.74, 9.87], [-3.74, -3.74, 12.54], [-1.87, -1.87, 12.54], [-1.87, -1.87, 15.19], [-3.74, -3.74, 15.19], [-3.74, -3.74, 17.83], [-1.87, -1.87, 17.83], [-1.87, -1.87, 20.48], [-3.74, -3.74, 20.48], [-3.74, -3.74, 23.12], [-1.87, -1.87, 23.12], [-1.86, -1.87, 25.81], [-3.76, -3.74, 25.86], [-3.63, -3.79, 28.41], [-2.12, -1.87, 28.18], [-7.48, -11.22, 7.42], [-5.62, -9.36, 7.52], [-5.61, -9.35, 9.95], [-7.48, -11.22, 9.87], [-7.48, -11.22, 12.54], [-5.61, -9.35, 12.54], [-5.61, -9.35, 15.19], [-3.74, 0.0, 15.19], [-3.74, 0.0, 17.83], [-5.61, -9.35, 17.83], [-5.61, -9.35, 20.48], [-3.74, 0.0, 20.48], [-3.74, 0.0, 23.12], [-5.61, -9.35, 23.12], [-5.58, -9.32, 25.77], [-7.5, -11.23, 25.87], [-7.37, -11.17, 28.4], [-5.69, -9.32, 28.16], [-11.22, -11.22, 7.42], [-9.36, -9.36, 7.52], [-9.35, -9.35, 9.95], [-3.74, -11.22, 9.87], [-11.22, -11.22, 12.54], [-9.35, -9.35, 12.54], [-9.35, -9.35, 15.19], [0.0, 0.0, 15.19], [0.0, 0.0, 17.83], [-9.35, -9.35, 17.83], [-9.35, -9.35, 20.48], [-11.22, -11.22, 20.48], [0.0, 0.0, 23.12], [-9.35, -9.35, 23.12], [-9.31, -9.35, 25.8], [0.01, -0.03, 25.89], [-7.5, 0.1, 28.39], [-9.57, -9.4, 28.17], [-6.84, -4.1, 59.9], [-8.05, -6.34, 58.2], [-1.77, -4.1, 56.14], [-6.72, -4.1, 54.11], [-7.94, -6.34, 52.4], [-1.79, -4.1, 49.39], [-3.01, -6.35, 47.67], [-7.98, -6.35, 45.64], [-1.73, -4.1, 43.6], [-2.95, -6.34, 41.89], [-8.03, -6.35, 38.88], [-1.77, -4.1, 37.17], [-6.68, -4.09, 35.15], [-7.98, -6.42, 33.16], [-1.67, -4.08, 31.49], [-3.1, -6.34, 59.9], [-4.31, -8.59, 58.2], [-5.52, -6.34, 56.14], [-2.98, -6.34, 54.11], [-4.2, -8.59, 52.4], [-5.53, -6.35, 49.39], [-6.75, -8.59, 47.67], [-4.24, -8.59, 45.64], [-5.47, -6.34, 43.6], [-6.69, -8.59, 41.89], [-4.29, -8.59, 38.88], [-5.51, -6.35, 37.17], [-2.96, -6.34, 35.13], [-4.23, -8.52, 33.16], [-5.38, -6.34, 31.4], [-10.58, -10.83, 59.9], [-8.05, -1.85, 58.2], [-5.52, -10.83, 56.14], [-10.46, -10.83, 54.11], [-7.94, -1.85, 52.4], [-5.53, -10.84, 49.39], [-3.01, -1.86, 47.67], [-7.98, -1.86, 45.64], [-5.47, -10.83, 43.6], [-2.95, -1.85, 41.89], [-8.03, -1.86, 38.88], [-5.51, -10.83, 37.17], [-10.42, -10.85, 35.16], [-7.78, -1.86, 33.04], [-5.41, -10.86, 31.49], [-6.84, -8.59, 59.9], [-8.05, -10.83, 58.2], [-9.26, -8.59, 56.14], [-6.72, -8.59, 54.11], [-7.94, -10.83, 52.4], [-9.27, -8.59, 49.39], [-10.5, -10.83, 47.67], [-7.98, -10.83, 45.64], [-9.21, -8.59, 43.6], [-10.43, -10.83, 41.89], [-8.03, -10.84, 38.88], [-9.25, -8.59, 37.17], [-6.7, -8.6, 35.12], [-8.06, -11.09, 33.08], [-9.12, -8.6, 31.4], [-3.1, -1.85, 59.9], [-4.31, -4.1, 58.2], [-5.52, -1.85, 56.14], [-2.98, -1.85, 54.11], [-4.2, -4.1, 52.4], [-5.53, -1.86, 49.39], [-6.75, -4.1, 47.67], [-4.24, -4.1, 45.64], [-5.47, -1.85, 43.6], [-6.69, -4.1, 41.89], [-4.29, -4.1, 38.88], [-5.51, -1.86, 37.17], [-2.92, -1.86, 35.06], [-4.32, -3.84, 33.07], [-5.54, -1.87, 30.47]], "largest_force_eV_per_A": 0.196}, "notes_on_the_results": {"warnings": ["Spin–orbit coupling may close or invert Bi₂Te₃'s gap, so its edges may be out by a few tenths of an eV.", "The comparison with measurements had no search of the whole zone, and took every spin–orbit shift from r²SCAN, so it doesn't test how the edges of LaN and Bi₂Te₃ are found here."], "why_null": "Values of valence_offset_eV, conduction_offset_eV, interface_dipole_eV and alignment that aren't known to be sound are left out."}, "run_times": ["structure search with the learned potential PET-MAD and D3 (183 atoms): 228 s on 16 vCPUs (AMD EPYC).", "r²SCAN+rVV10 potentials and edges of a bulk crystal in our DFT code, 2 runs (2 to 5 atoms): 3 to 7 s each on 16 vCPUs (AMD EPYC).", "HSE06 band edges of a bulk crystal in our DFT code, 2 runs (2 to 5 atoms): 4 to 10 s each on 16 vCPUs (AMD EPYC).", "r²SCAN+rVV10 relaxation of a slab in our DFT code, 3 runs (75 to 183 atoms): 118 to 3,662 s each on 16 vCPUs (AMD EPYC, Intel Xeon).", "r²SCAN+rVV10 single point of a slab in our DFT code, 3 runs (75 to 183 atoms): 101 to 775 s each on 16 vCPUs (AMD EPYC).", "HSE06 band edges of LaN, at listed points and over the zone, in our DFT code (2 atoms): 12 s on 16 vCPUs (Intel Xeon).", "HSE06 band edges of LaN over the zone, without and with spin–orbit coupling, each started from r²SCAN, in our DFT code (2 atoms): 69 s on 16 vCPUs (Intel Xeon).", "HSE06 band edges of Bi₂Te₃, at listed points and over the zone, in our DFT code (5 atoms): 14 s on 16 vCPUs (AMD EPYC).", "HSE06 band edges of Bi₂Te₃ over the zone, without and with spin–orbit coupling, each started from r²SCAN, in our DFT code (5 atoms): 174 s on 16 vCPUs (Intel Xeon)."]}